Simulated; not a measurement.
{"material": "Fd-3m ZrW₂(100) on I-42m Cu₂HgGeS₄(001)", "family": "metals on semiconductors and insulators", "design": {"substrate": "Cu2HgGeS4", "film": "ZrW2", "fit": 1}, "method": "One abrupt interface between two stoichiometric slabs in vacuum, at 0 K, with the film strained to the substrate. Indices are on the axes of each space group's standard setting. Each crystal was relaxed beforehand in r²SCAN+rVV10 in VASP. The learned potential PET-MAD ranked its faces and endings, and with D3 chose the arrangement, and but for magnetic metals and some other magnets set the film's thinning and inner displacements and each slab's far face, which DFT holds as they are. r²SCAN+rVV10 in our DFT code (PAW, 480 eV, dipole correction) relaxed up to 6 Å on each side of the interface, and the same atoms of each slab alone, for up to three pairs of endings. The values are those of the pair with the highest work of separation less the cost of its two cuts, which is the potential's less what the bare slabs gain in DFT. Band edges are those of the unstrained bulk crystals in HSE06, plus any spin–orbit shift from r²SCAN in VASP, lined up by the atoms' potentials in each slab's middle, and followed to the interface along any field there.", "check_against_measurements": {"summary": "The barriers were compared with published measurements on 249 pairs, whatever face was measured and with a pair's two barriers related by its measured gap, and were 0.45 eV off for electrons and 0.53 for holes (root mean square), with the largest misses on wide gaps. Their differences between two substrates under one metal beat predicting none, though for electrons only narrowly without the gaps of over 5 eV, but those between two metals on one substrate didn't: they were 0.44 eV off against 0.38, though 70% of those measured at 0.2 eV or more had the right sign. The works were compared with those of 62 pairs, mostly from liquid drops on ceramics or glass and then raised by 28% (the median by which the solid metals' calculated surface energies exceed their liquids' measured surface tensions), and were 0.76 J/m² too high on average, most of all on nitrides, SiC and diamond, and their differences were worse than predicting none (1.04 against 0.54 J/m²). The dipole is unchecked. Where two metals' barriers were calculated to differ by 0.65 eV or more, the measured difference was typically a third of that, so a ranking of metals is the calculation's, and may not hold in real contacts. The 25 electron barriers that were calculated at 0.6 eV or less, with 1.5 eV or more for holes, were 0.5 eV too low on average. About a fifth of the library was added after this comparison: most of its magnets, ordered alloys and semimetals, every crystal of over 24 atoms, and those with Pr, Nd or a noble gas. Eleven electron barriers with those metals, seven of them Cr's, were then 0.77 eV off, or 0.43 without Cr on BN, which was 2.2 eV too low. Three more were stopped unfinished.", "properties": {"electron barrier": {"bar": "missed, with an error in a change of substrate of 0.63 eV, against a bar of 0.40 and 1.31 for predicting no change", "least_change_taken_as_resolved": "0.65 eV"}, "hole barrier": {"bar": "missed, with an error in a change of substrate of 0.80 eV, against a bar of 0.40 and 1.71 for predicting no change", "least_change_taken_as_resolved": "0.8 eV"}}, "failed": {"a barrier's change between two metals on one substrate": "an error of 0.44 eV, against a bar of 0.40 and 0.38 for predicting no change", "work of separation": "an error in a change of 1.04 J/m², against a bar of 0.45 and 0.54 for predicting no change"}}, "warnings": ["Spin–orbit coupling may close or invert Cu₂HgGeS₄'s gap, which these edges don't allow for, so they may be out by a few tenths of an eV.", "Nothing tests how far the two crystals would react in time, or whether this interface could be grown. Other faces, endings or oxygen contents can give very different values."], "caution": "Some of these results are doubtful; see the notes after them.", "substrate": {"formula": "Cu2HgGeS4", "space_group": "I-42m", "lattice_lengths_A": [5.491, 5.491, 10.44], "face": "(001)", "cells_in_the_ending": 1, "outer_planes_before_relaxing": "Cu, S₂ at 1.2 Å, HgGe at 2.6 Å (the cut goes through a plane of Cu₂, and leaves it partly filled, with Cu)", "on_the_relaxed_bare_face": "each element's outermost atom lies at a depth of 0.0 Å for Cu, 0.1 Å for S, 1.5 Å for Hg and 1.6 Å for Ge", "hse06_gap_eV": 1.08, "r2scan_rvv10_gap_without_spin_orbit_coupling_eV": 0.31, "spin_orbit_coupling_included": true, "bare_ionisation_energy_eV": 5.49, "bare_electron_affinity_eV": 4.41}, "film": {"formula": "ZrW2", "space_group": "Fd-3m", "lattice_lengths_A": [7.607, 7.607, 7.607], "face": "(100)", "cells_in_the_ending": 1, "outer_planes_before_relaxing": "Zr, W₂ at 1.0 Å, Zr at 1.9 Å, W₂ at 2.9 Å", "on_the_relaxed_bare_face": "each element's outermost atom lies at a depth of 0.0 Å for Zr and 0.8 Å for W", "note": "The lattice lengths are the unstrained crystal's, and the bare levels the strained film's.", "bare_work_function_eV": 3.57}, "fit": "1 cell of ZrW₂(100) on 1 of Cu₂HgGeS₄(001), with [01-1] along [100], in 30.2 Å² and 61 atoms; the film is strained by +2.1% and +2.1% in the plane and −1.8% along its normal", "values": {"electron_barrier_eV": 0.58, "hole_barrier_eV": 0.51, "work_of_separation_J_per_m2": 4.07, "shortest_distance_across_A": 2.38, "interface_dipole_eV": -1.41}, "standard_errors": {"electron_barrier_eV": 0.2, "hole_barrier_eV": 0.2, "interface_dipole_eV": 0.2}, "definitions": {"electron_barrier_eV": "The substrate's conduction edge less the Fermi level.", "hole_barrier_eV": "The Fermi level less the substrate's valence edge.", "work_of_separation_J_per_m2": "The energy to part the interface into two relaxed slabs, with the film still strained.", "shortest_distance_across_A": "The shortest distance between an atom of the substrate and one of the film.", "interface_dipole_eV": "How far joining raises the film's levels against the substrate's, from where a common vacuum level puts them.", "standard_errors": "Rough allowances for tied endings, a field in a slab, charge in r²SCAN's bands or a semimetal's gap on the k-mesh. They aren't statistical, and leave out the method's own error."}, "search": ["the learned potential PET-MAD, with D3's dispersion, relaxed 32 placings of 2 pairs of endings, and has a work of separation of 4.14 J/m² for this one", "Cu₂HgGeS₄ ends, before relaxing and in one cell of its face, in Cu, S₂ at 1.2 Å, HgGe at 2.6 Å (the cut goes through a plane of Cu₂, and leaves it partly filled, with Cu)", "ZrW₂ ends, before relaxing and in one cell of its face, in Zr, W₂ at 1.0 Å, Zr at 1.9 Å, W₂ at 2.9 Å"], "other_endings": ["in the same DFT with ZrW₂ ending in W₂, Zr at 1.0 Å, W₂ at 1.9 Å, Zr at 2.9 Å, which ranks 0.55 J/m² behind: electron barrier 0.38 eV, hole barrier 0.71 eV, dipole −0.62 eV and work of separation 3.52 J/m², with a bare work function of 4.17 eV for ZrW₂ and W–S nearest across (its joined cell's furthest atom, of S, moved 2.51 Å; less sure, for a rearranged joined cell and the start of a reaction or of mixing)"], "bonding": "shortest distance across 2.38 Å (W–S, the film's atom first); contacts within 1.17 times their covalent radii and 0.7 Å of both atoms' shortest: W–S 13.3 per nm² at 2.38–2.55 Å, Zr–S 16.6 per nm² at 2.61–3.13 Å, W–Cu 6.6 per nm² at 2.66–2.75 Å, Zr–Cu 9.9 per nm² at 2.84–3.10 Å, Zr–Ge 3.3 per nm² at 2.92 Å", "structure": {"cell_A": [[5.491, 0.0, 0.0], [0.0, 5.491, 0.0], [0.0, 0.0, 50.4]], "symbols": "Cu S S Hg Ge S S Cu Cu S S Hg Ge S S Cu Cu S S Hg Ge S S Cu Cu S S Hg Ge S S Cu Cu S S Hg Ge S S Cu W W Zr W W Zr W W Zr W W Zr W W Zr W W Zr W W Zr", "substrate_atoms": 40, "positions_from_the_learned_potential_A": [[0.0, 2.76, 6.62], [3.84, 1.44, 6.75], [1.67, 4.07, 6.75], [5.49, 5.49, 8.09], [2.75, 2.75, 8.22], [1.49, 1.5, 9.61], [4.0, 3.99, 9.61], [2.75, 5.49, 10.79], [0.0, 2.74, 10.8], [1.24, 4.26, 11.99], [4.26, 1.24, 11.99], [2.75, 2.75, 13.4], [0.0, 0.0, 13.4], [4.26, 4.26, 14.82], [1.24, 1.24, 14.82], [0.0, 2.75, 16.01], [2.75, 0.0, 16.01], [3.98, 1.51, 17.21], [1.51, 3.98, 17.21], [0.0, 0.0, 18.62], [2.75, 2.75, 18.62], [1.51, 1.51, 20.04], [3.98, 3.98, 20.04], [2.75, 0.0, 21.23], [0.0, 2.75, 21.23], [1.24, 4.26, 22.43], [4.26, 1.24, 22.43], [2.75, 2.75, 23.84], [0.0, 0.0, 23.84], [4.26, 4.26, 25.26], [1.24, 1.24, 25.26], [5.46, 2.75, 26.49], [2.72, 5.43, 26.46], [3.95, 1.46, 27.6], [1.47, 3.98, 27.69], [0.72, 0.7, 28.83], [2.68, 2.62, 29.13], [3.72, 0.17, 30.88], [0.92, 4.0, 31.49], [1.09, 1.75, 31.09], [2.27, 2.87, 43.78], [5.18, 2.87, 43.77], [0.98, 0.13, 42.97], [3.72, 4.25, 42.13], [3.73, 1.49, 42.12], [0.98, 2.87, 41.18], [5.1, 0.13, 40.26], [2.35, 0.13, 40.26], [3.72, 2.87, 39.32], [0.98, 1.5, 38.37], [0.98, 4.24, 38.37], [3.72, 0.13, 37.44], [2.35, 2.87, 36.5], [5.1, 2.88, 36.5], [0.98, 0.1, 35.57], [3.73, 4.25, 34.63], [3.73, 1.52, 34.62], [0.99, 2.8, 33.75], [5.14, 0.18, 32.8], [2.31, 0.15, 32.81], [3.74, 2.98, 31.8]], "relaxed_positions_A": [[0.0, 2.76, 6.62], [3.84, 1.44, 6.75], [1.67, 4.07, 6.75], [5.49, 5.49, 8.09], [2.75, 2.75, 8.22], [1.49, 1.5, 9.61], [4.0, 3.99, 9.61], [2.75, 5.49, 10.79], [0.0, 2.74, 10.8], [1.24, 4.26, 11.99], [4.26, 1.24, 11.99], [2.75, 2.75, 13.4], [0.0, 0.0, 13.4], [4.26, 4.26, 14.82], [1.24, 1.24, 14.82], [0.0, 2.75, 16.01], [2.75, 0.0, 16.01], [3.98, 1.51, 17.21], [1.51, 3.98, 17.21], [0.0, 0.0, 18.62], [2.75, 2.75, 18.62], [1.51, 1.51, 20.04], [3.98, 3.98, 20.04], [2.75, 0.0, 21.23], [0.0, 2.75, 21.23], [1.24, 4.26, 22.43], [4.26, 1.24, 22.43], [2.75, 2.75, 23.84], [0.0, 0.0, 23.84], [4.26, 4.26, 25.26], [1.24, 1.24, 25.26], [5.48, 2.77, 26.49], [2.73, 5.44, 26.45], [3.95, 1.5, 27.6], [1.48, 4.01, 27.7], [0.73, 0.76, 28.84], [2.7, 2.65, 29.12], [3.7, 0.25, 30.89], [0.85, 3.98, 31.49], [1.09, 1.78, 31.15], [2.26, 2.81, 43.8], [5.18, 2.81, 43.79], [0.97, 0.07, 42.99], [3.72, 4.18, 42.15], [3.72, 1.43, 42.14], [0.97, 2.81, 41.2], [5.09, 0.06, 40.28], [2.34, 0.06, 40.28], [3.71, 2.81, 39.34], [0.97, 1.44, 38.39], [0.97, 4.18, 38.39], [3.71, 0.06, 37.46], [2.35, 2.81, 36.54], [5.08, 2.82, 36.53], [0.97, 0.05, 35.59], [3.72, 4.2, 34.65], [3.72, 1.47, 34.65], [1.0, 2.78, 33.81], [5.13, 0.15, 32.82], [2.31, 0.11, 32.83], [3.77, 2.89, 31.83]], "largest_force_eV_per_A": 0.045}, "notes_on_the_results": {"known_limit": "Against measurements of liquid metals on crystals with a gap, this method's works of separation did worse than predicting no change. They are those of ideal, clean faces, and can be many times the measured ones, above all on diamond, SiC and nitrides. Our DFT code often warns that a k-mesh, which is shifted off Γ, lacks the crystal's symmetry. For 107 bulk crystals with that warning, the HSE06 gaps were within 0.1 eV of VASP's. Its effect on the slabs is untested. ", "warnings": ["Cu₂HgGeS₄'s bare levels, and so the dipole, are those of its partly filled plane, and may be far from a real surface's. So may the line-up, where the crystals hardly bond.", "The Fermi level has reached r²SCAN's own valence band, whose carriers hold it back, so the barriers are less sure. The edges are read just behind the relaxed atoms.", "The joined cell has rearranged, moving an atom of S in Cu₂HgGeS₄ by 2.6 Å, and another search could end elsewhere.", "The crystals have begun to react or mix, and the values include that. These atoms have lost at least half of their shortest bonds to their own crystal, and are bonded to the other: 1 Ge of Cu₂HgGeS₄ (from S to Zr), 1 S of Cu₂HgGeS₄ (from Ge to W), 1 S of Cu₂HgGeS₄ (from Hg to W) and 1 Cu of Cu₂HgGeS₄ (from S to W)."]}, "run_times": ["structure search with the learned potential PET-MAD and D3 (61 atoms): 207 s on 16 vCPUs (AMD EPYC).", "r²SCAN+rVV10 potentials and edges of a bulk crystal in our DFT code (8 atoms): 6 s on 16 vCPUs (AMD EPYC).", "HSE06 band edges of a bulk crystal in our DFT code (8 atoms): 14 s on 16 vCPUs (AMD EPYC).", "r²SCAN+rVV10 relaxation of a slab in our DFT code, 5 runs (21 to 61 atoms): 45 to 182 s each on 16 vCPUs (AMD EPYC, Intel Xeon).", "r²SCAN+rVV10 single point of a slab in our DFT code, 5 runs (21 to 61 atoms): 30 to 335 s each on 16 vCPUs (AMD EPYC, Intel Xeon)."]}